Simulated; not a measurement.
{"title": "Diffusion of O through V, as an interstitial", "series": ["Light impurities in V, between the sites", "O in elemental metals, between the sites"], "method": "Plane-wave PAW DFT in VASP 6.6.1, in a neutral periodic cell of the ideal crystal, of fixed size, with no spin–orbit coupling. The supercells have no spin, though PBEsol tested the guest's main structures for a moment. The learned potentials PET-MAD-S 1.6 and PET-OMAD-S 1.0 proposed structures and shaped the optimiser's steps, and give none of the values. r²SCAN relaxed them with quicker settings: a coarse 2×2×2 k-mesh, a smearing of 0.2 eV, a cutoff of 400 eV, and softer PAW datasets, some with fewer semicore shells. Those also gave the guest's force constants, by central differences with the host held still. Its final energies are single points at 500 eV, with the recommended or harder datasets, on a 5×5×5 mesh in the coarse mesh's density (Harris's energy), extrapolated from a smearing of 0.1 eV to none. For those each structure was given any symmetry that it had within 0.1 Å, and stretched to those datasets' lattice, which was relaxed at 800 eV. r²SCAN+rVV10, PBEsol and RPBE gave single points at those structures on the coarse mesh, stretched to each one's own lattice (for r²SCAN+rVV10 only to first order, by the pressure), and take r²SCAN's correction for the mesh and its force constants. Each relaxed its own gases and elements.", "search": "Between them the potentials found 2 forms and tried 31 paths. r²SCAN's runs on those that could matter numbered 3 for single points, 1 for relaxations and 2 for searches for saddles. Each new saddle that converged was followed down to its ends. Twenty random cases were searched again, harder and from another seed but with the same potentials. They gave no path that was over 0.02 eV (1%) lower. The guest may push out a host atom that stays near, but the crystal has no other defect. In a real film, grain boundaries are often much faster than the lattice.", "definitions": "A migration barrier is the highest saddle of the lowest path found on which the guest can travel without end in those directions, over its lowest form. Directions are on the conventional cell's three axes. The diffusivity is a lone interstitial's, from harmonic transition-state theory for each hop found, summed over the crystal's network of them. It counts only the guest's own vibrations, and leaves out the host's, tunnelling, recrossing, expansion, melting and changes of phase. The theory fails where a barrier is under a few kT, and an error of 0.1 eV is 0.75 decades at 400 °C. The activation energy and D₀ are those of the tangent to ln D against 1/kT. The permeability is the interstitials' steady flux times a film's thickness, with 1 bar of each named gas on one side and no guest on the other. It assumes a dilute solution, surfaces in equilibrium with the gases, and that no compound of the guest forms, so under a reactive gas it's only a coefficient, to be scaled down to the guest's real activity. A relaxation volume is the defect's swelling of the crystal at a fixed shape: the rise in the cell's pressure times its volume, over the bulk modulus for an even scaling of the perfect crystal. A free crystal's can differ much where the crystal is anisotropic or its atoms shift under pressure, and a small one even in sign. The strain energy is roughly what the even swelling would release, and hasn't been taken off.", "known_errors": "The main method was set against measurements of B, C, N or O in metals, few of which are the metals of chips: 17 activation energies were off by 11% on average (0.16 eV, at worst 0.59, and 8 too high), and their changes between hosts by 43%, with the right sign in 26 of the 27 large ones; 14 diffusivities were off by 1.3 decades on average (at worst 2.8, and 2 too high). That missed our marks for the diffusivities. Any other quantity here is unchecked. In tests, a still finer mesh moved barriers by up to 0.04 eV (3%) in eight cases, harder datasets at 600 eV by up to 0.01 eV (1%) in six, and a self-consistent density by as much in five. The fine mesh's own correction can be 0.2 eV (about 10%), so the path that the coarse one chose may not be quite the lowest. The cell's size wasn't tested. Relaxation volumes come from the coarse mesh, and were up to 12% off for five interstitials, and probably about 20% for copper's vacancy, though one doubtful test gave 50%. A hop that seemed to lie well under the highest had only one single point, which can miss its top.", "doubts": ["In tests with spin in another program, r²SCAN gave this crystal moments, alone or around a vacancy, which are probably an error of that functional. These runs leave them out."], "host": {"name": "V", "structure": "body-centred cubic", "space_group": "Im-3m (229)", "r²SCAN lattice constants, Å": [2.986, 2.986, 2.986], "r²SCAN bulk modulus, under a uniform stretch with no relaxation, GPa": 194, "supercell": "108 sites, about 13 Å or more from their images"}, "traps": "In r²SCAN, a vacancy binds this guest by 0.37 eV. Such traps lower the effective diffusivity, but not the steady permeation by interstitials.", "values": {"migration barrier in all three dimensions, eV": {"static": {"r²SCAN": 1.3, "r²SCAN+rVV10": 1.34, "PBEsol": 1.3, "RPBE": 1.12}, "with zero-point energies": {"r²SCAN": 1.27, "r²SCAN+rVV10": 1.31, "PBEsol": 1.27, "RPBE": 1.09}}, "agreement": "r²SCAN, r²SCAN+rVV10, PBEsol and RPBE put the lowest static barrier from 1.12 to 1.34 eV, a spread of 17% of r²SCAN's value.", "diffusivity": {"log₁₀ D, with D in m²/s": {"100 °C": {"r²SCAN": -24.2, "r²SCAN+rVV10": -24.7, "PBEsol": -24.2, "RPBE": -21.8}, "400 °C": {"r²SCAN": -16.4, "r²SCAN+rVV10": -16.7, "PBEsol": -16.4, "RPBE": -15.1}, "800 °C": {"r²SCAN": -12.8, "r²SCAN+rVV10": -13.0, "PBEsol": -12.8, "RPBE": -12.0}}, "activation energy at 400 °C, eV": {"r²SCAN": 1.3, "r²SCAN+rVV10": 1.33, "PBEsol": 1.3, "RPBE": 1.11}, "log₁₀ D₀ at 400 °C, with D₀ in m²/s": {"r²SCAN": -6.7, "r²SCAN+rVV10": -6.7, "PBEsol": -6.7, "RPBE": -6.7}}, "log₁₀ of the permeability, in atoms m⁻¹ s⁻¹": {"under O₂": {"100 °C": {"r²SCAN": 64.7, "r²SCAN+rVV10": 65.9, "PBEsol": 61.7, "RPBE": 54.2}, "400 °C": {"r²SCAN": 43.8, "r²SCAN+rVV10": 44.5, "PBEsol": 42.1, "RPBE": 37.9}, "800 °C": {"r²SCAN": 34.2, "r²SCAN+rVV10": 34.6, "PBEsol": 33.1, "RPBE": 30.5}}, "under H₂O and H₂": {"100 °C": {"r²SCAN": 36.4, "r²SCAN+rVV10": 37.7, "PBEsol": 31.4, "RPBE": 27.4}, "400 °C": {"r²SCAN": 29.3, "r²SCAN+rVV10": 30.0, "PBEsol": 26.5, "RPBE": 24.3}, "800 °C": {"r²SCAN": 26.1, "r²SCAN+rVV10": 26.5, "PBEsol": 24.4, "RPBE": 23.0}}}}, "the lowest form, in r²SCAN": {"form": "The guest lies 1.49 Å from the nearest site, which is one of V.", "guest's nearest atoms' distances, Å": {"V": [1.9, 1.9, 2.05, 2.05, 2.05, 2.05]}, "guest's Bader charge, e": -1.38, "guest's Bader volume, Å³": 8.3, "quanta of the guest's vibrations, meV": [54, 54, 84], "relaxation volume, Å³": 5.8, "strain energy of the fixed cell, eV": 0.01, "atoms around the guest (x y z from it, Å)": "V 0.00 0.00 -1.90; V 0.00 0.00 1.90; V 1.45 -1.45 0.00; V -1.45 1.45 0.00; V 1.45 1.45 0.00; V -1.45 -1.45 0.00; V 0.00 -2.99 1.52; V -2.99 0.00 1.52; V 2.99 0.00 -1.52; V 0.00 2.99 -1.52; V 2.99 0.00 1.52; V 0.00 2.99 1.52; V 0.00 -2.99 -1.52; V -2.99 0.00 -1.52"}, "the highest saddle for travel in all three dimensions, in r²SCAN": {"on a hop in which": "the guest moves 1.49 Å", "form": "The guest lies 1.67 Å from the nearest site, which is one of V.", "guest's nearest atoms' distances, Å": {"V": [1.9, 1.9, 1.91, 1.91]}, "guest's Bader charge, e": -1.32, "guest's Bader volume, Å³": 9.0, "quanta of the guest's vibrations across the path, meV": [67, 67], "relaxation volume, Å³": 8.4, "strain energy of the fixed cell, eV": 0.03, "atoms around the guest (x y z from it, Å)": "V 0.75 0.00 -1.75; V -0.75 1.75 0.00; V 0.75 0.00 1.75; V -0.75 -1.75 0.00; V -2.26 0.00 1.55; V 2.26 -1.55 0.00; V 2.26 1.55 0.00; V -2.26 0.00 -1.55; V 0.75 -3.05 1.52; V -0.75 -1.52 3.05; V 0.75 3.05 -1.52; V -0.75 1.52 3.05; V 0.75 3.05 1.52; V -0.75 -1.52 -3.05; V 0.75 -3.05 -1.52; V -0.75 1.52 -3.05"}, "path": {"about": "These hops can be repeated without end, with any steps between forms that differ by under 0.35 Å, which are taken to have no barrier and aren't listed. Energies here are r²SCAN's with the quicker settings, which can be 0.1 eV or more off, over form A, which is the lowest. A form with no energy wasn't fully relaxed in DFT, and its shape may be a learned potential's.", "forms": {"A": {"energy, eV": 0.0, "form": "The guest lies 1.49 Å from the nearest site, which is one of V.", "guest's nearest atoms' distances, Å": {"V": [1.9, 1.9, 2.05, 2.05, 2.05, 2.05]}}}, "hops": [{"from": "A", "to": "A", "in which": "the guest moves 1.49 Å", "top, eV": 1.31}]}, "run_times": ["a perfect crystal, relaxed in r²SCAN in VASP, 3 runs (1 atoms): 53 to 103 s each on 32 vCPUs (AMD EPYC, Intel Xeon).", "a perfect crystal, relaxed in PBEsol in VASP, 2 runs (1 atoms): 34 to 40 s each on 32 vCPUs (AMD EPYC, Intel Xeon).", "a perfect crystal, relaxed in RPBE in VASP, 2 runs (1 atoms): 36 to 37 s each on 32 vCPUs (Intel Xeon).", "a perfect crystal, relaxed in r²SCAN+rVV10 in VASP, 2 runs (1 atoms): 78 to 111 s each on 32 vCPUs (AMD EPYC).", "a reference gas, relaxed in r²SCAN in VASP, with its vibrations, 3 runs (2 to 3 atoms): 197 to 478 s each on 16 vCPUs (AMD EPYC).", "a reference gas, relaxed in PBEsol in VASP, with its vibrations, 3 runs (2 to 3 atoms): 195 to 297 s each on 16 vCPUs (AMD EPYC, Intel Xeon).", "a reference gas, relaxed in RPBE in VASP, with its vibrations, 3 runs (2 to 3 atoms): 90 to 297 s each on 16 vCPUs (AMD EPYC, Intel Xeon).", "a reference gas, relaxed in r²SCAN+rVV10 in VASP, with its vibrations, 3 runs (2 to 3 atoms): 550 to 1,077 s each on 16 vCPUs (AMD EPYC).", "single points in r²SCAN and r²SCAN+rVV10 in VASP, with Bader charges by critic2, and r²SCAN's levels on the fine mesh, 3 runs (108 to 109 atoms): 4,660 to 8,104 s each on 32 vCPUs (AMD EPYC, Intel Xeon).", "a PBEsol single point in VASP, on the coarse mesh, 3 runs (108 to 109 atoms): 1,324 to 1,861 s each on 16 vCPUs (AMD EPYC).", "a RPBE single point in VASP, on the coarse mesh, 3 runs (108 to 109 atoms): 1,564 to 2,617 s each on 16 vCPUs (AMD EPYC, Intel Xeon).", "a search for forms and paths with the learned potential PET-MAD-S 1.6, which only proposes structures (109 atoms): 416 s on 8 vCPUs (AMD EPYC).", "a search for forms and paths with the learned potential PET-OMAD-S 1.0, which only proposes structures (109 atoms): 689 s on 8 vCPUs (AMD EPYC).", "the choice of the next runs, with any further paths from the learned potential PET-MAD-S 1.6, 5 runs: 2 s each on 4 vCPUs (AMD EPYC, Intel Xeon).", "a r²SCAN single point in VASP, to screen a proposed structure, 3 runs (109 atoms): 2,067 to 2,821 s each on 16 vCPUs (AMD EPYC, Intel Xeon).", "a r²SCAN relaxation in VASP, with the guest's force constants (109 atoms): 2,876 s on 32 vCPUs (Intel Xeon).", "a r²SCAN search for a saddle in VASP, with the guest's force constants and a descent to its ends (109 atoms): 2,297 s on 32 vCPUs (AMD EPYC).", "a r²SCAN search for a saddle in VASP, from an elastic band, with the guest's force constants and a descent to its ends (109 atoms): 20,261 s on 32 vCPUs (AMD EPYC).", "PBEsol single points in VASP, with and without spin, 2 runs (109 atoms): 3,564 to 4,291 s each on 16 vCPUs (AMD EPYC)."]}